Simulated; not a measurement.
{"formula": "CaP7", "space_group": "P2_1/c", "property": "effective masses", "method": {"name": "r²SCAN without spin–orbit coupling or phonons, as the bare bands' conductivity masses, averaged over each edge's carriers at 300 K", "program": "The DFT code and BoltzTraP2 26.3.1", "known_error": "In our tests against HSE06 with spin–orbit coupling, r²SCAN's mean masses were 8% off for the electrons of 12 semiconductors and 13% off for the holes of nine, which were mostly too light."}, "notes": ["A carrier's mass is the harmonic mean over directions.", "The distance to the next band is the least at one k-point, among the states within 0.1 eV of the edge.", "Coordinates of k are in the reciprocal axes of the conventional cell.", "The remaining notes are on the crystal's structure and ground state.", "The gap in r²SCAN is typically 20 to 30% too narrow, by our tests."], "values": {"electron_mass_mₑ": 0.72, "electron_masses_by_direction_mₑ": {"at 12° from a": 0.59, "along b": 0.62, "at 12° from the normal to the ab plane": 1.1}, "electron_density_of_states_mass_mₑ": 1.1, "effective_density_of_conduction_states_at_300_K_per_cm3": 2.9e+19, "conduction_bottom_at": "near k = (0.51, 0.35, −0.02)", "distance_to_the_next_conduction_band_eV": 0.13, "hole_mass_mₑ": 1.2, "hole_masses_by_direction_mₑ": {"at 5° from c": 2.7, "across that direction": 0.96}, "hole_density_of_states_mass_mₑ": 1.9, "effective_density_of_valence_states_at_300_K_per_cm3": 6.8e+19, "valence_top_at": "near k = (0.07, 0, −0.47)", "distance_to_the_next_valence_band_eV": 0.0}, "structure": {"cell": {"a": 10.416, "b": 5.698, "c": 13.187, "beta": 122.76}, "sites": [["Ca", "4e", 0.2411, 0.1054, 0.2769], ["P", "4e", 0.0002, 0.5395, 0.9173], ["P", "4e", 0.0437, 0.2014, 0.8636], ["P", "4e", 0.2153, 0.0514, 0.0404], ["P", "4e", 0.223, 0.702, 0.9715], ["P", "4e", 0.3613, 0.5886, 0.2754], ["P", "4e", 0.4193, 0.5608, 0.1388], ["P", "4e", 0.4252, 0.2146, 0.0666]], "relaxed_in": "r²SCAN", "starting_structure": "a guess, made by putting other elements into another crystal's structure, and relaxing or resizing it with learned potentials"}, "ground_state": {"method": "r²SCAN", "program": "dft", "energy_above_hull_meV_per_atom": 0, "magnetic_order": "none"}, "run_times": {"this_property": ["r²SCAN single point with band energies, 6 runs (32 atoms, 18 k-points): from 10 s (bands at 28 k-points) to 98 s (bands at 320 k-points) on 16 vCPUs (AMD EPYC), summing to 6.2 min.", "r²SCAN single point with band energies (32 atoms, 18 k-points, bands at 2 k-points): 17 s on 4 vCPUs (AMD EPYC).", "BoltzTraP2, band interpolation and Boltzmann transport (32 atoms, 8 bands, 690 irreducible k-points): 15 s on 4 vCPUs (AMD EPYC).", "Together these used 1.7 vCPU-hours."]}}